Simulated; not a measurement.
{"series": "Selective deposition: each precursor on a layer of Et₂S [diethyl sulfide] on bare W(110)", "what_changes": "the precursor", "about": "These values are gathered from the members' own records, and the series may have further members that aren't given here. A pair of members is compared in the methods that have both. The methods disagree on it if two put it in opposite orders, each by more than any stated margin, and it's otherwise too close to tell if one is within that margin. Signs are counted likewise. A percentage is null where the mean size is within the margin. Agreement between methods doesn't show that they're right.", "quantities": [{"quantity": "the whole precursor's adsorption energy on the full layer, in eV", "methods_and_checks": ["Plane-wave PAW DFT on slabs in the DFT code. Learned potentials proposed the structures, r²SCAN+rVV10 converged them, and any other method is a single point on those. Energies have no zero-point terms. Each member has the fastest of its searched reactions, by transition-state theory at 250 °C and 10 Pa, so the sort can change along the series. A product can fall back until its by-product leaves, or until a further step uses it up, which is assumed to take a second. An H atom that splits off an arriving molecule on a metal is assumed not to return. The layer is one packing in a small periodic cell, on an ideal slab, and a missing molecule repeats in every cell. A real layer has a range of gaps, and boundaries and dirt, and can spread aside to make room. A co-reactant can also change it, as by hydrolysing a silane's remaining ligands. So these numbers don't say whether a real film grows. No barrier in a layer has been checked against a measurement. Forty cases on layers were searched again, from another seed and with twice the effort. In r²SCAN+rVV10, 76 bound states moved by 0.06 eV on average (5% of the binding), and three were lower by 0.2 to 0.9 eV. 126 reactions' tops moved by 0.15 eV (13% of their mean distance from the gas's level): 12 were lower by 0.2 to 1.3 eV, and 14 higher by 0.2 to 1.0. So the fastest rate at 250 °C moved over a hundredfold on 17 of 75 faces. Both searches share their potentials and their rules for sites, and can miss the same path. These are calculated steps on ideal slabs, and no forecast of whether or where a film grows, even where the methods agree. A rule that we built on such steps called 22 of 50 published cases of selective deposition rightly (44%), where always saying “no selectivity” gets 25."], "members": [{"member": "Hf(NMe₂)₄ [tetrakis(dimethylamido)hafnium]", "r²SCAN+rVV10": -0.77, "rev-vdW-DF2": -0.63, "optB88-vdW": -0.94}, {"member": "MoCl₅ [molybdenum pentachloride]", "r²SCAN+rVV10": -3.96, "rev-vdW-DF2": -3.5, "optB88-vdW": -3.55}]}, {"quantity": "the energy of the fastest reaction's top on the full layer, from the reactants, in eV", "methods_and_checks": ["Plane-wave PAW DFT on slabs in the DFT code. Learned potentials proposed the structures, r²SCAN+rVV10 converged them, and any other method is a single point on those. Energies have no zero-point terms. Each member has the fastest of its searched reactions, by transition-state theory at 250 °C and 10 Pa, so the sort can change along the series. A product can fall back until its by-product leaves, or until a further step uses it up, which is assumed to take a second. An H atom that splits off an arriving molecule on a metal is assumed not to return. The layer is one packing in a small periodic cell, on an ideal slab, and a missing molecule repeats in every cell. A real layer has a range of gaps, and boundaries and dirt, and can spread aside to make room. A co-reactant can also change it, as by hydrolysing a silane's remaining ligands. So these numbers don't say whether a real film grows. No barrier in a layer has been checked against a measurement. Forty cases on layers were searched again, from another seed and with twice the effort. In r²SCAN+rVV10, 76 bound states moved by 0.06 eV on average (5% of the binding), and three were lower by 0.2 to 0.9 eV. 126 reactions' tops moved by 0.15 eV (13% of their mean distance from the gas's level): 12 were lower by 0.2 to 1.3 eV, and 14 higher by 0.2 to 1.0. So the fastest rate at 250 °C moved over a hundredfold on 17 of 75 faces. Both searches share their potentials and their rules for sites, and can miss the same path. These are calculated steps on ideal slabs, and no forecast of whether or where a film grows, even where the methods agree. A rule that we built on such steps called 22 of 50 published cases of selective deposition rightly (44%), where always saying “no selectivity” gets 25."], "members": [{"member": "Hf(NMe₂)₄ [tetrakis(dimethylamido)hafnium]", "note": "Hf(NMe₂)₄ → C₈H₂₃HfN₄* + H*, by C–H scission. Somewhere on its path inhibitors have moved across the face, with no barrier calculated for that.", "r²SCAN+rVV10": 0.68, "rev-vdW-DF2": 0.91, "optB88-vdW": 0.68}, {"member": "MoCl₅ [molybdenum pentachloride]", "note": "MoCl₅ → MoCl₄* + Cl*. Its top is a constrained structure, and no saddle. Somewhere on its path inhibitors have moved across the face, with no barrier calculated for that.", "r²SCAN+rVV10": -3.31, "rev-vdW-DF2": -2.78, "optB88-vdW": -2.64}]}, {"quantity": "the whole precursor's adsorption energy on the layer with one molecule missing, in eV", "methods_and_checks": ["Plane-wave PAW DFT on slabs in the DFT code. Learned potentials proposed the structures, r²SCAN+rVV10 converged them, and any other method is a single point on those. Energies have no zero-point terms. Each member has the fastest of its searched reactions, by transition-state theory at 250 °C and 10 Pa, so the sort can change along the series. A product can fall back until its by-product leaves, or until a further step uses it up, which is assumed to take a second. An H atom that splits off an arriving molecule on a metal is assumed not to return. The layer is one packing in a small periodic cell, on an ideal slab, and a missing molecule repeats in every cell. A real layer has a range of gaps, and boundaries and dirt, and can spread aside to make room. A co-reactant can also change it, as by hydrolysing a silane's remaining ligands. So these numbers don't say whether a real film grows. No barrier in a layer has been checked against a measurement. Forty cases on layers were searched again, from another seed and with twice the effort. In r²SCAN+rVV10, 76 bound states moved by 0.06 eV on average (5% of the binding), and three were lower by 0.2 to 0.9 eV. 126 reactions' tops moved by 0.15 eV (13% of their mean distance from the gas's level): 12 were lower by 0.2 to 1.3 eV, and 14 higher by 0.2 to 1.0. So the fastest rate at 250 °C moved over a hundredfold on 17 of 75 faces. Both searches share their potentials and their rules for sites, and can miss the same path. These are calculated steps on ideal slabs, and no forecast of whether or where a film grows, even where the methods agree. A rule that we built on such steps called 22 of 50 published cases of selective deposition rightly (44%), where always saying “no selectivity” gets 25."], "members": [{"member": "Hf(NMe₂)₄ [tetrakis(dimethylamido)hafnium]", "r²SCAN+rVV10": -0.98, "rev-vdW-DF2": -0.8, "optB88-vdW": -1.11}, {"member": "MoCl₅ [molybdenum pentachloride]", "r²SCAN+rVV10": -6.03, "rev-vdW-DF2": -5.61, "optB88-vdW": -5.79}]}, {"quantity": "the energy of the fastest reaction's top on the layer with one molecule missing, from the reactants, in eV", "methods_and_checks": ["Plane-wave PAW DFT on slabs in the DFT code. Learned potentials proposed the structures, r²SCAN+rVV10 converged them, and any other method is a single point on those. Energies have no zero-point terms. Each member has the fastest of its searched reactions, by transition-state theory at 250 °C and 10 Pa, so the sort can change along the series. A product can fall back until its by-product leaves, or until a further step uses it up, which is assumed to take a second. An H atom that splits off an arriving molecule on a metal is assumed not to return. The layer is one packing in a small periodic cell, on an ideal slab, and a missing molecule repeats in every cell. A real layer has a range of gaps, and boundaries and dirt, and can spread aside to make room. A co-reactant can also change it, as by hydrolysing a silane's remaining ligands. So these numbers don't say whether a real film grows. No barrier in a layer has been checked against a measurement. Forty cases on layers were searched again, from another seed and with twice the effort. In r²SCAN+rVV10, 76 bound states moved by 0.06 eV on average (5% of the binding), and three were lower by 0.2 to 0.9 eV. 126 reactions' tops moved by 0.15 eV (13% of their mean distance from the gas's level): 12 were lower by 0.2 to 1.3 eV, and 14 higher by 0.2 to 1.0. So the fastest rate at 250 °C moved over a hundredfold on 17 of 75 faces. Both searches share their potentials and their rules for sites, and can miss the same path. These are calculated steps on ideal slabs, and no forecast of whether or where a film grows, even where the methods agree. A rule that we built on such steps called 22 of 50 published cases of selective deposition rightly (44%), where always saying “no selectivity” gets 25."], "members": [{"member": "Hf(NMe₂)₄ [tetrakis(dimethylamido)hafnium]", "note": "Hf(NMe₂)₄ → C₈H₂₃HfN₄* + H*, by C–H scission. Somewhere on its path inhibitors have moved across the face, with no barrier calculated for that.", "r²SCAN+rVV10": -0.41, "rev-vdW-DF2": -0.25}, {"member": "MoCl₅ [molybdenum pentachloride]", "note": "MoCl₅ → MoCl₄* + Cl*. It rises to its products. Somewhere on its path inhibitors have moved across the face, with no barrier calculated for that."}]}]}